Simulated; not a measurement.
{"series": "Thermal ALD from Ti(C6H6)2 and SiH4", "what_changes": "the film or its face", "about": "These values are gathered from the members' own records, and the series may have further members that aren't given here. A pair of members is compared in the methods that have both. The methods disagree on it if two put it in opposite orders, each by more than any stated margin, and it's otherwise too close to tell if one is within that margin. Signs are counted likewise. A percentage is null where the mean size is within the margin. Agreement between methods doesn't show that they're right.", "quantities": [{"quantity": "the lowest temperature at which the precursor by itself goes on depositing its metal, or a carbide, nitride, oxide or phosphide of it, in K", "methods_and_checks": ["Our own mean-field simulations of thermal ALD on one face of the film, every 25 °C from 50 to 650 °C, with rate constants from plane-wave DFT: rev-vdW-DF2's structures and vibrations, and each functional's single points. Doses are 10 Pa of the precursor for 2 s and 100 Pa of each co-reactant for 10 s. optB88-vdW is close kin to rev-vdW-DF2, and RPBE has no dispersion, which can give a molecule a false barrier to landing. The model has only the film's own surface and buries free carbon only where a quantity says so, so it can miss the decomposition that ends a real window. It assumes that by-products never return, so that an uphill cycle can run, that a dose of Si or B limits itself, and that just one layer of a compound film can react in a cycle, and mixes freely. It also assumes that H and a co-reactant's own species don't crowd the precursor's, though in DFT's layers they do. Many windows rest on that, so a note gives rev-vdW-DF2's value with shared crowding where it differs. Each cycle has its own list of steps, whose choice can change a carbon-bearing precursor's growth hundreds of times, and decide whether there is any. A full layer can jam, since a step's products need their whole size in it, which can give a false lack of growth. Growth can be very sensitive to those sizes: making one residue 7% smaller cut one cycle's a hundredfold, and giving fragments that differ only in H their own sizes, in place of one, moved some onsets by over 200 K, in several functionals alike. Growth counts as the film's where it's near its composition, the precursor doesn't go on depositing with its residues, and no one foreign solid stays favoured, with over one atom a nm² of its foreign elements on the face, through all the doses (in unlimited growth, the precursor's) of the last cycle, or of most of the last ones where they swing. One usually is after some dose, so a real film may be impure. Growth doesn't count as self-limited where a longer dose of the precursor, or of a co-reactant with Al or Zn, was found to raise the deposit steeply, to several layers. All four functionals put every checked deposition from a halide, a carbonyl or RuO4 too far uphill, by about half of its enthalpy's mean size, so a lack of growth, or etching, may be false even where they agree. This model missed our pass mark against published processes (70% of each outcome right, and temperatures within 50 K, better than guessing their median and 75% in order). So did an earlier version, whose cases guided its changes. It ran at its own doses, on flat faces, and is fitted to no case, but wasn't built blind to any. Growth counted, self-limited or not, at any temperature that the paper tried, unless one foreign solid stayed favoured. The figures are rev-vdW-DF2's. Its new cases are too few for a pass. Of 6 processes that grew the metal, it grew it in 3, but all of those are just old cases with one more dose. In 6 that grew an oxide or a nitride, it grew no metal, but nothing else either. For 7 precursors, its temperatures of decomposition were a mean 219 K from the published ones (42% of the absolute temperature; +162 K with its sign), or 120 K (23%; +40 K) if their carbon can become graphite, against 85 K for guessing their median. Many of the published ones are only upper bounds, and one is disputed. On the old cases, which are no test of the changes, it grew the metal in 19 of the 24 that did (RPBE in 4, and rev-vdW-DF2 in 2 if every adsorbate crowds every other), and wrongly in 3 of the 11 that didn't. It was off by 78 K (16%; +58 K) in 18 lowest reported temperatures of growth, against 47 K for guessing, and by 267 K (50%; +255 K) in 8 of decomposition, or 126 K (24%; +37 K) with graphite, against 86 K. Temperatures outside 50 to 650 °C count as those ends, and without graphite 9 of the 15 precursors didn't decompose below 650 °C. Most of the processes that grew the metal burn the ligands of Ru, Rh or Ir, and none confirms the model's growth from a chloride, or of a silicide or an aluminide. The model also missed our pass mark on published processes for Co, Cu, Ni, Pt, W and four nitrides, with no silicide or aluminide among them. They were listed beforehand, but the model was then changed after runs on closely related cycles, and a few weren't calculated. In rev-vdW-DF2 it grew the metal in 13 of 15 that did (7 if every adsorbate crowds every other, and 4 in RPBE), though two of those were only a Cu precursor's own decomposition. The count stayed at 13 until more of nitrogen's steps were added, which made it 14, but that came after these results had been seen, so the gain is no test. It grew the metal in just 2 of 12 more that had been set aside as poorer tests. It grew a conducting nitride in 2 of 10 that did, and only from 450 °C. Of 28 that gave an oxide, another nitride or nothing, it wrongly grew the conductor in 11 (4 with that crowding), and nothing in 14. With O₂ or O₃ as the only co-reactant, all 12 processes of Co, Cu, Ni and W really gave oxides, but it gave the metal in 7. It was off by a mean 122 K (23% of the absolute temperature; +89 K with its sign) in 11 lowest reported temperatures of growth, most of all on the nitrides, against 79 K for guessing their median. In 11 temperatures of decomposition, many only bounds and none on Cu or Ni, it was off by 264 K (51%; +264 K), or 135 K (26%; +84 K) with graphite, against 66 K. Those figures count as 650 °C the 2 that didn't grow below that, and the 7 that didn't decompose (1 with graphite)."], "members": [{"member": "C49-TiSi₂(021)", "note": "No temperature can be given in r²SCAN+rVV10 and RPBE. With shared crowding, 823 K. Any metal from the precursor by itself grows at this compound face's rates, though it would soon cover the face, so such growth may be false. The precursor's carbon has no sink in the model's main runs, so any that stays shuts the face, and limits the growth by assumption. A lack of deposition by the precursor alone, or a window's upper end, is therefore no sign that it's stable. In the other limit, if its carbon can also become graphite with no barrier, which may be too easy, the precursor alone first goes on depositing at 400 °C in rev-vdW-DF2. Only bare C atoms and chains become graphite, so any other fragments can jam the face, and delay that by over 100 K.", "rev-vdW-DF2": 898.0, "optB88-vdW": 798.0}, {"member": "C54-TiSi₂(111)", "note": "No temperature can be given in rev-vdW-DF2, r²SCAN+rVV10, optB88-vdW and RPBE. The precursor's carbon has no sink in the model's main runs, so any that stays shuts the face, and limits the growth by assumption. A lack of deposition by the precursor alone, or a window's upper end, is therefore no sign that it's stable. In the other limit, if its carbon can also become graphite with no barrier, which may be too easy, the precursor alone first goes on depositing at 425 °C in rev-vdW-DF2. Only bare C atoms and chains become graphite, so any other fragments can jam the face, and delay that by over 100 K."}, {"member": "C54-TiSi₂(131)", "note": "No temperature can be given in rev-vdW-DF2, r²SCAN+rVV10, optB88-vdW and RPBE. The precursor's carbon has no sink in the model's main runs, so any that stays shuts the face, and limits the growth by assumption. A lack of deposition by the precursor alone, or a window's upper end, is therefore no sign that it's stable. In the other limit, if its carbon can also become graphite with no barrier, which may be too easy, the precursor alone first goes on depositing at 325 °C in rev-vdW-DF2. Only bare C atoms and chains become graphite, so any other fragments can jam the face, and delay that by over 100 K."}, {"member": "TiSi(210)", "note": "No temperature can be given in rev-vdW-DF2, r²SCAN+rVV10, optB88-vdW and RPBE. The precursor's carbon has no sink in the model's main runs, so any that stays shuts the face, and limits the growth by assumption. A lack of deposition by the precursor alone, or a window's upper end, is therefore no sign that it's stable. In the other limit, if its carbon can also become graphite with no barrier, which may be too easy, the precursor alone first goes on depositing at 425 °C in rev-vdW-DF2. Only bare C atoms and chains become graphite, so any other fragments can jam the face, and delay that by over 100 K."}, {"member": "Ti₅Si₃(0001)", "note": "No temperature can be given in rev-vdW-DF2, r²SCAN+rVV10 and optB88-vdW. With shared crowding, 523 K. Any metal from the precursor by itself grows at this compound face's rates, though it would soon cover the face, so such growth may be false. The precursor's carbon has no sink in the model's main runs, so any that stays shuts the face, and limits the growth by assumption. A lack of deposition by the precursor alone, or a window's upper end, is therefore no sign that it's stable. In the other limit, if its carbon can also become graphite with no barrier, which may be too easy, the precursor alone still stops up to 650 °C in rev-vdW-DF2. Other residues, or fragments that don't reach bare C, can still shut the face, so that is no sign of stability either.", "RPBE": 398.0}]}, {"quantity": "the lowest temperature at which one dose of the precursor by itself leaves a C atom a nm² in broken ligands, in K", "methods_and_checks": ["Our own mean-field simulations of thermal ALD on one face of the film, every 25 °C from 50 to 650 °C, with rate constants from plane-wave DFT: rev-vdW-DF2's structures and vibrations, and each functional's single points. Doses are 10 Pa of the precursor for 2 s and 100 Pa of each co-reactant for 10 s. optB88-vdW is close kin to rev-vdW-DF2, and RPBE has no dispersion, which can give a molecule a false barrier to landing. The model has only the film's own surface and buries free carbon only where a quantity says so, so it can miss the decomposition that ends a real window. It assumes that by-products never return, so that an uphill cycle can run, that a dose of Si or B limits itself, and that just one layer of a compound film can react in a cycle, and mixes freely. It also assumes that H and a co-reactant's own species don't crowd the precursor's, though in DFT's layers they do. Many windows rest on that, so a note gives rev-vdW-DF2's value with shared crowding where it differs. Each cycle has its own list of steps, whose choice can change a carbon-bearing precursor's growth hundreds of times, and decide whether there is any. A full layer can jam, since a step's products need their whole size in it, which can give a false lack of growth. Growth can be very sensitive to those sizes: making one residue 7% smaller cut one cycle's a hundredfold, and giving fragments that differ only in H their own sizes, in place of one, moved some onsets by over 200 K, in several functionals alike. Growth counts as the film's where it's near its composition, the precursor doesn't go on depositing with its residues, and no one foreign solid stays favoured, with over one atom a nm² of its foreign elements on the face, through all the doses (in unlimited growth, the precursor's) of the last cycle, or of most of the last ones where they swing. One usually is after some dose, so a real film may be impure. Growth doesn't count as self-limited where a longer dose of the precursor, or of a co-reactant with Al or Zn, was found to raise the deposit steeply, to several layers. All four functionals put every checked deposition from a halide, a carbonyl or RuO4 too far uphill, by about half of its enthalpy's mean size, so a lack of growth, or etching, may be false even where they agree. This model missed our pass mark against published processes (70% of each outcome right, and temperatures within 50 K, better than guessing their median and 75% in order). So did an earlier version, whose cases guided its changes. It ran at its own doses, on flat faces, and is fitted to no case, but wasn't built blind to any. Growth counted, self-limited or not, at any temperature that the paper tried, unless one foreign solid stayed favoured. The figures are rev-vdW-DF2's. Its new cases are too few for a pass. Of 6 processes that grew the metal, it grew it in 3, but all of those are just old cases with one more dose. In 6 that grew an oxide or a nitride, it grew no metal, but nothing else either. For 7 precursors, its temperatures of decomposition were a mean 219 K from the published ones (42% of the absolute temperature; +162 K with its sign), or 120 K (23%; +40 K) if their carbon can become graphite, against 85 K for guessing their median. Many of the published ones are only upper bounds, and one is disputed. On the old cases, which are no test of the changes, it grew the metal in 19 of the 24 that did (RPBE in 4, and rev-vdW-DF2 in 2 if every adsorbate crowds every other), and wrongly in 3 of the 11 that didn't. It was off by 78 K (16%; +58 K) in 18 lowest reported temperatures of growth, against 47 K for guessing, and by 267 K (50%; +255 K) in 8 of decomposition, or 126 K (24%; +37 K) with graphite, against 86 K. Temperatures outside 50 to 650 °C count as those ends, and without graphite 9 of the 15 precursors didn't decompose below 650 °C. Most of the processes that grew the metal burn the ligands of Ru, Rh or Ir, and none confirms the model's growth from a chloride, or of a silicide or an aluminide. The model also missed our pass mark on published processes for Co, Cu, Ni, Pt, W and four nitrides, with no silicide or aluminide among them. They were listed beforehand, but the model was then changed after runs on closely related cycles, and a few weren't calculated. In rev-vdW-DF2 it grew the metal in 13 of 15 that did (7 if every adsorbate crowds every other, and 4 in RPBE), though two of those were only a Cu precursor's own decomposition. The count stayed at 13 until more of nitrogen's steps were added, which made it 14, but that came after these results had been seen, so the gain is no test. It grew the metal in just 2 of 12 more that had been set aside as poorer tests. It grew a conducting nitride in 2 of 10 that did, and only from 450 °C. Of 28 that gave an oxide, another nitride or nothing, it wrongly grew the conductor in 11 (4 with that crowding), and nothing in 14. With O₂ or O₃ as the only co-reactant, all 12 processes of Co, Cu, Ni and W really gave oxides, but it gave the metal in 7. It was off by a mean 122 K (23% of the absolute temperature; +89 K with its sign) in 11 lowest reported temperatures of growth, most of all on the nitrides, against 79 K for guessing their median. In 11 temperatures of decomposition, many only bounds and none on Cu or Ni, it was off by 264 K (51%; +264 K), or 135 K (26%; +84 K) with graphite, against 66 K. Those figures count as 650 °C the 2 that didn't grow below that, and the 7 that didn't decompose (1 with graphite)."], "members": [{"member": "C49-TiSi₂(021)", "note": "None up to 923 K in RPBE. With shared crowding, 648 K. Any metal from the precursor by itself grows at this compound face's rates, though it would soon cover the face, so such growth may be false. The precursor's carbon has no sink in the model's main runs, so any that stays shuts the face, and limits the growth by assumption. A lack of deposition by the precursor alone, or a window's upper end, is therefore no sign that it's stable. In the other limit, if its carbon can also become graphite with no barrier, which may be too easy, the precursor alone first goes on depositing at 400 °C in rev-vdW-DF2. Only bare C atoms and chains become graphite, so any other fragments can jam the face, and delay that by over 100 K.", "rev-vdW-DF2": 623.0, "r²SCAN+rVV10": 673.0, "optB88-vdW": 673.0}, {"member": "C54-TiSi₂(111)", "note": "None up to 923 K in RPBE. Perhaps lower in rev-vdW-DF2, r²SCAN+rVV10 and optB88-vdW. The precursor's carbon has no sink in the model's main runs, so any that stays shuts the face, and limits the growth by assumption. A lack of deposition by the precursor alone, or a window's upper end, is therefore no sign that it's stable. In the other limit, if its carbon can also become graphite with no barrier, which may be too easy, the precursor alone first goes on depositing at 425 °C in rev-vdW-DF2. Only bare C atoms and chains become graphite, so any other fragments can jam the face, and delay that by over 100 K.", "rev-vdW-DF2": 323.0, "r²SCAN+rVV10": 323.0, "optB88-vdW": 323.0}, {"member": "C54-TiSi₂(131)", "note": "None up to 923 K in RPBE. Perhaps lower in rev-vdW-DF2, r²SCAN+rVV10 and optB88-vdW. The precursor's carbon has no sink in the model's main runs, so any that stays shuts the face, and limits the growth by assumption. A lack of deposition by the precursor alone, or a window's upper end, is therefore no sign that it's stable. In the other limit, if its carbon can also become graphite with no barrier, which may be too easy, the precursor alone first goes on depositing at 325 °C in rev-vdW-DF2. Only bare C atoms and chains become graphite, so any other fragments can jam the face, and delay that by over 100 K.", "rev-vdW-DF2": 323.0, "r²SCAN+rVV10": 323.0, "optB88-vdW": 323.0}, {"member": "TiSi(210)", "note": "None up to 923 K in RPBE. Perhaps lower in rev-vdW-DF2, r²SCAN+rVV10 and optB88-vdW. The precursor's carbon has no sink in the model's main runs, so any that stays shuts the face, and limits the growth by assumption. A lack of deposition by the precursor alone, or a window's upper end, is therefore no sign that it's stable. In the other limit, if its carbon can also become graphite with no barrier, which may be too easy, the precursor alone first goes on depositing at 425 °C in rev-vdW-DF2. Only bare C atoms and chains become graphite, so any other fragments can jam the face, and delay that by over 100 K.", "rev-vdW-DF2": 323.0, "r²SCAN+rVV10": 323.0, "optB88-vdW": 323.0}, {"member": "Ti₅Si₃(0001)", "note": "Perhaps lower in rev-vdW-DF2, r²SCAN+rVV10, optB88-vdW and RPBE. Any metal from the precursor by itself grows at this compound face's rates, though it would soon cover the face, so such growth may be false. The precursor's carbon has no sink in the model's main runs, so any that stays shuts the face, and limits the growth by assumption. A lack of deposition by the precursor alone, or a window's upper end, is therefore no sign that it's stable. In the other limit, if its carbon can also become graphite with no barrier, which may be too easy, the precursor alone still stops up to 650 °C in rev-vdW-DF2. Other residues, or fragments that don't reach bare C, can still shut the face, so that is no sign of stability either.", "rev-vdW-DF2": 323.0, "r²SCAN+rVV10": 323.0, "optB88-vdW": 323.0, "RPBE": 323.0}], "agreement": {"margin": 25.0, "all methods but RPBE": {"on_each_member's_sign": {"agree": 5, "disagree": 0}, "on_each_pair's_order": {"agree": 4, "disagree": 0, "too_close_to_tell": 6}}, "all methods": {"on_each_member's_sign": {"agree": 5, "disagree": 0}, "on_each_pair's_order": {"agree": 4, "disagree": 0, "too_close_to_tell": 6}}, "r²SCAN+rVV10 against rev-vdW-DF2": {"on_each_member's_sign": {"agree": 5, "disagree": 0}, "on_each_pair's_order": {"agree": 4, "disagree": 0, "too_close_to_tell": 6}, "mean_difference": 10.0, "mean_absolute_difference_as_percent_of_the_mean_size": 2.6, "mean_absolute_difference_in_changes_between_members_as_percent_of_their_mean_size": 16.7}, "optB88-vdW against rev-vdW-DF2": {"on_each_member's_sign": {"agree": 5, "disagree": 0}, "on_each_pair's_order": {"agree": 4, "disagree": 0, "too_close_to_tell": 6}, "mean_difference": 10.0, "mean_absolute_difference_as_percent_of_the_mean_size": 2.6, "mean_absolute_difference_in_changes_between_members_as_percent_of_their_mean_size": 16.7}}}, {"quantity": "the lowest temperature at which the precursor by itself goes on depositing if its carbon can also become graphite with no barrier, in K", "methods_and_checks": ["Our own mean-field simulations of thermal ALD on one face of the film, every 25 °C from 50 to 650 °C, with rate constants from plane-wave DFT: rev-vdW-DF2's structures and vibrations, and each functional's single points. Doses are 10 Pa of the precursor for 2 s and 100 Pa of each co-reactant for 10 s. optB88-vdW is close kin to rev-vdW-DF2, and RPBE has no dispersion, which can give a molecule a false barrier to landing. The model has only the film's own surface and buries free carbon only where a quantity says so, so it can miss the decomposition that ends a real window. It assumes that by-products never return, so that an uphill cycle can run, that a dose of Si or B limits itself, and that just one layer of a compound film can react in a cycle, and mixes freely. It also assumes that H and a co-reactant's own species don't crowd the precursor's, though in DFT's layers they do. Many windows rest on that, so a note gives rev-vdW-DF2's value with shared crowding where it differs. Each cycle has its own list of steps, whose choice can change a carbon-bearing precursor's growth hundreds of times, and decide whether there is any. A full layer can jam, since a step's products need their whole size in it, which can give a false lack of growth. Growth can be very sensitive to those sizes: making one residue 7% smaller cut one cycle's a hundredfold, and giving fragments that differ only in H their own sizes, in place of one, moved some onsets by over 200 K, in several functionals alike. Growth counts as the film's where it's near its composition, the precursor doesn't go on depositing with its residues, and no one foreign solid stays favoured, with over one atom a nm² of its foreign elements on the face, through all the doses (in unlimited growth, the precursor's) of the last cycle, or of most of the last ones where they swing. One usually is after some dose, so a real film may be impure. Growth doesn't count as self-limited where a longer dose of the precursor, or of a co-reactant with Al or Zn, was found to raise the deposit steeply, to several layers. All four functionals put every checked deposition from a halide, a carbonyl or RuO4 too far uphill, by about half of its enthalpy's mean size, so a lack of growth, or etching, may be false even where they agree. This model missed our pass mark against published processes (70% of each outcome right, and temperatures within 50 K, better than guessing their median and 75% in order). So did an earlier version, whose cases guided its changes. It ran at its own doses, on flat faces, and is fitted to no case, but wasn't built blind to any. Growth counted, self-limited or not, at any temperature that the paper tried, unless one foreign solid stayed favoured. The figures are rev-vdW-DF2's. Its new cases are too few for a pass. Of 6 processes that grew the metal, it grew it in 3, but all of those are just old cases with one more dose. In 6 that grew an oxide or a nitride, it grew no metal, but nothing else either. For 7 precursors, its temperatures of decomposition were a mean 219 K from the published ones (42% of the absolute temperature; +162 K with its sign), or 120 K (23%; +40 K) if their carbon can become graphite, against 85 K for guessing their median. Many of the published ones are only upper bounds, and one is disputed. On the old cases, which are no test of the changes, it grew the metal in 19 of the 24 that did (RPBE in 4, and rev-vdW-DF2 in 2 if every adsorbate crowds every other), and wrongly in 3 of the 11 that didn't. It was off by 78 K (16%; +58 K) in 18 lowest reported temperatures of growth, against 47 K for guessing, and by 267 K (50%; +255 K) in 8 of decomposition, or 126 K (24%; +37 K) with graphite, against 86 K. Temperatures outside 50 to 650 °C count as those ends, and without graphite 9 of the 15 precursors didn't decompose below 650 °C. Most of the processes that grew the metal burn the ligands of Ru, Rh or Ir, and none confirms the model's growth from a chloride, or of a silicide or an aluminide. The model also missed our pass mark on published processes for Co, Cu, Ni, Pt, W and four nitrides, with no silicide or aluminide among them. They were listed beforehand, but the model was then changed after runs on closely related cycles, and a few weren't calculated. In rev-vdW-DF2 it grew the metal in 13 of 15 that did (7 if every adsorbate crowds every other, and 4 in RPBE), though two of those were only a Cu precursor's own decomposition. The count stayed at 13 until more of nitrogen's steps were added, which made it 14, but that came after these results had been seen, so the gain is no test. It grew the metal in just 2 of 12 more that had been set aside as poorer tests. It grew a conducting nitride in 2 of 10 that did, and only from 450 °C. Of 28 that gave an oxide, another nitride or nothing, it wrongly grew the conductor in 11 (4 with that crowding), and nothing in 14. With O₂ or O₃ as the only co-reactant, all 12 processes of Co, Cu, Ni and W really gave oxides, but it gave the metal in 7. It was off by a mean 122 K (23% of the absolute temperature; +89 K with its sign) in 11 lowest reported temperatures of growth, most of all on the nitrides, against 79 K for guessing their median. In 11 temperatures of decomposition, many only bounds and none on Cu or Ni, it was off by 264 K (51%; +264 K), or 135 K (26%; +84 K) with graphite, against 66 K. Those figures count as 650 °C the 2 that didn't grow below that, and the 7 that didn't decompose (1 with graphite)."], "members": [{"member": "C49-TiSi₂(021)", "note": "No temperature can be given in RPBE. Any metal from the precursor by itself grows at this compound face's rates, though it would soon cover the face, so such growth may be false. The precursor's carbon has no sink in the model's main runs, so any that stays shuts the face, and limits the growth by assumption. A lack of deposition by the precursor alone, or a window's upper end, is therefore no sign that it's stable. In the other limit, if its carbon can also become graphite with no barrier, which may be too easy, the precursor alone first goes on depositing at 400 °C in rev-vdW-DF2. Only bare C atoms and chains become graphite, so any other fragments can jam the face, and delay that by over 100 K.", "rev-vdW-DF2": 673.0, "r²SCAN+rVV10": 698.0, "optB88-vdW": 648.0}, {"member": "C54-TiSi₂(111)", "note": "No temperature can be given in RPBE. The precursor's carbon has no sink in the model's main runs, so any that stays shuts the face, and limits the growth by assumption. A lack of deposition by the precursor alone, or a window's upper end, is therefore no sign that it's stable. In the other limit, if its carbon can also become graphite with no barrier, which may be too easy, the precursor alone first goes on depositing at 425 °C in rev-vdW-DF2. Only bare C atoms and chains become graphite, so any other fragments can jam the face, and delay that by over 100 K.", "rev-vdW-DF2": 698.0, "r²SCAN+rVV10": 748.0, "optB88-vdW": 723.0}, {"member": "C54-TiSi₂(131)", "note": "No temperature can be given in RPBE. With shared crowding, 623 K. The precursor's carbon has no sink in the model's main runs, so any that stays shuts the face, and limits the growth by assumption. A lack of deposition by the precursor alone, or a window's upper end, is therefore no sign that it's stable. In the other limit, if its carbon can also become graphite with no barrier, which may be too easy, the precursor alone first goes on depositing at 325 °C in rev-vdW-DF2. Only bare C atoms and chains become graphite, so any other fragments can jam the face, and delay that by over 100 K.", "rev-vdW-DF2": 598.0, "r²SCAN+rVV10": 623.0, "optB88-vdW": 598.0}, {"member": "TiSi(210)", "note": "No temperature can be given in RPBE. The precursor's carbon has no sink in the model's main runs, so any that stays shuts the face, and limits the growth by assumption. A lack of deposition by the precursor alone, or a window's upper end, is therefore no sign that it's stable. In the other limit, if its carbon can also become graphite with no barrier, which may be too easy, the precursor alone first goes on depositing at 425 °C in rev-vdW-DF2. Only bare C atoms and chains become graphite, so any other fragments can jam the face, and delay that by over 100 K.", "rev-vdW-DF2": 698.0, "r²SCAN+rVV10": 698.0, "optB88-vdW": 648.0}, {"member": "Ti₅Si₃(0001)", "note": "No temperature can be given in rev-vdW-DF2, r²SCAN+rVV10 and optB88-vdW. With shared crowding, 523 K. Any metal from the precursor by itself grows at this compound face's rates, though it would soon cover the face, so such growth may be false. The precursor's carbon has no sink in the model's main runs, so any that stays shuts the face, and limits the growth by assumption. A lack of deposition by the precursor alone, or a window's upper end, is therefore no sign that it's stable. In the other limit, if its carbon can also become graphite with no barrier, which may be too easy, the precursor alone still stops up to 650 °C in rev-vdW-DF2. Other residues, or fragments that don't reach bare C, can still shut the face, so that is no sign of stability either.", "RPBE": 398.0}], "agreement": {"margin": 25.0, "all methods but RPBE": {"on_each_member's_sign": {"agree": 4, "disagree": 0}, "on_each_pair's_order": {"agree": 3, "disagree": 0, "too_close_to_tell": 3}}, "all methods": {"on_each_member's_sign": {"agree": 4, "disagree": 0}, "on_each_pair's_order": {"agree": 3, "disagree": 0, "too_close_to_tell": 3}}, "r²SCAN+rVV10 against rev-vdW-DF2": {"on_each_member's_sign": {"agree": 4, "disagree": 0}, "on_each_pair's_order": {"agree": 3, "disagree": 0, "too_close_to_tell": 3}, "mean_difference": 25.0, "mean_absolute_difference_as_percent_of_the_mean_size": 3.7, "mean_absolute_difference_in_changes_between_members_as_percent_of_their_mean_size": 46.2}, "optB88-vdW against rev-vdW-DF2": {"on_each_member's_sign": {"agree": 4, "disagree": 0}, "on_each_pair's_order": {"agree": 3, "disagree": 0, "too_close_to_tell": 3}, "mean_difference": -12.5, "mean_absolute_difference_as_percent_of_the_mean_size": 3.7, "mean_absolute_difference_in_changes_between_members_as_percent_of_their_mean_size": 76.9}}}, {"quantity": "the width of the film's window of self-limited growth up to 400 °C, in K (25 for each temperature in it)", "methods_and_checks": ["Our own mean-field simulations of thermal ALD on one face of the film, every 25 °C from 50 to 650 °C, with rate constants from plane-wave DFT: rev-vdW-DF2's structures and vibrations, and each functional's single points. Doses are 10 Pa of the precursor for 2 s and 100 Pa of each co-reactant for 10 s. optB88-vdW is close kin to rev-vdW-DF2, and RPBE has no dispersion, which can give a molecule a false barrier to landing. The model has only the film's own surface and buries free carbon only where a quantity says so, so it can miss the decomposition that ends a real window. It assumes that by-products never return, so that an uphill cycle can run, that a dose of Si or B limits itself, and that just one layer of a compound film can react in a cycle, and mixes freely. It also assumes that H and a co-reactant's own species don't crowd the precursor's, though in DFT's layers they do. Many windows rest on that, so a note gives rev-vdW-DF2's value with shared crowding where it differs. Each cycle has its own list of steps, whose choice can change a carbon-bearing precursor's growth hundreds of times, and decide whether there is any. A full layer can jam, since a step's products need their whole size in it, which can give a false lack of growth. Growth can be very sensitive to those sizes: making one residue 7% smaller cut one cycle's a hundredfold, and giving fragments that differ only in H their own sizes, in place of one, moved some onsets by over 200 K, in several functionals alike. Growth counts as the film's where it's near its composition, the precursor doesn't go on depositing with its residues, and no one foreign solid stays favoured, with over one atom a nm² of its foreign elements on the face, through all the doses (in unlimited growth, the precursor's) of the last cycle, or of most of the last ones where they swing. One usually is after some dose, so a real film may be impure. Growth doesn't count as self-limited where a longer dose of the precursor, or of a co-reactant with Al or Zn, was found to raise the deposit steeply, to several layers. All four functionals put every checked deposition from a halide, a carbonyl or RuO4 too far uphill, by about half of its enthalpy's mean size, so a lack of growth, or etching, may be false even where they agree. This model missed our pass mark against published processes (70% of each outcome right, and temperatures within 50 K, better than guessing their median and 75% in order). So did an earlier version, whose cases guided its changes. It ran at its own doses, on flat faces, and is fitted to no case, but wasn't built blind to any. Growth counted, self-limited or not, at any temperature that the paper tried, unless one foreign solid stayed favoured. The figures are rev-vdW-DF2's. Its new cases are too few for a pass. Of 6 processes that grew the metal, it grew it in 3, but all of those are just old cases with one more dose. In 6 that grew an oxide or a nitride, it grew no metal, but nothing else either. For 7 precursors, its temperatures of decomposition were a mean 219 K from the published ones (42% of the absolute temperature; +162 K with its sign), or 120 K (23%; +40 K) if their carbon can become graphite, against 85 K for guessing their median. Many of the published ones are only upper bounds, and one is disputed. On the old cases, which are no test of the changes, it grew the metal in 19 of the 24 that did (RPBE in 4, and rev-vdW-DF2 in 2 if every adsorbate crowds every other), and wrongly in 3 of the 11 that didn't. It was off by 78 K (16%; +58 K) in 18 lowest reported temperatures of growth, against 47 K for guessing, and by 267 K (50%; +255 K) in 8 of decomposition, or 126 K (24%; +37 K) with graphite, against 86 K. Temperatures outside 50 to 650 °C count as those ends, and without graphite 9 of the 15 precursors didn't decompose below 650 °C. Most of the processes that grew the metal burn the ligands of Ru, Rh or Ir, and none confirms the model's growth from a chloride, or of a silicide or an aluminide. The model also missed our pass mark on published processes for Co, Cu, Ni, Pt, W and four nitrides, with no silicide or aluminide among them. They were listed beforehand, but the model was then changed after runs on closely related cycles, and a few weren't calculated. In rev-vdW-DF2 it grew the metal in 13 of 15 that did (7 if every adsorbate crowds every other, and 4 in RPBE), though two of those were only a Cu precursor's own decomposition. The count stayed at 13 until more of nitrogen's steps were added, which made it 14, but that came after these results had been seen, so the gain is no test. It grew the metal in just 2 of 12 more that had been set aside as poorer tests. It grew a conducting nitride in 2 of 10 that did, and only from 450 °C. Of 28 that gave an oxide, another nitride or nothing, it wrongly grew the conductor in 11 (4 with that crowding), and nothing in 14. With O₂ or O₃ as the only co-reactant, all 12 processes of Co, Cu, Ni and W really gave oxides, but it gave the metal in 7. It was off by a mean 122 K (23% of the absolute temperature; +89 K with its sign) in 11 lowest reported temperatures of growth, most of all on the nitrides, against 79 K for guessing their median. In 11 temperatures of decomposition, many only bounds and none on Cu or Ni, it was off by 264 K (51%; +264 K), or 135 K (26%; +84 K) with graphite, against 66 K. Those figures count as 650 °C the 2 that didn't grow below that, and the 7 that didn't decompose (1 with graphite)."], "members": [{"member": "C49-TiSi₂(021)", "note": "Any metal from the precursor by itself grows at this compound face's rates, though it would soon cover the face, so such growth may be false. The precursor's carbon has no sink in the model's main runs, so any that stays shuts the face, and limits the growth by assumption. A lack of deposition by the precursor alone, or a window's upper end, is therefore no sign that it's stable. In the other limit, if its carbon can also become graphite with no barrier, which may be too easy, the precursor alone first goes on depositing at 400 °C in rev-vdW-DF2. Only bare C atoms and chains become graphite, so any other fragments can jam the face, and delay that by over 100 K. ", "rev-vdW-DF2": 0.0, "r²SCAN+rVV10": 0.0, "optB88-vdW": 0.0, "RPBE": 0.0}, {"member": "C54-TiSi₂(111)", "note": "The precursor's carbon has no sink in the model's main runs, so any that stays shuts the face, and limits the growth by assumption. A lack of deposition by the precursor alone, or a window's upper end, is therefore no sign that it's stable. In the other limit, if its carbon can also become graphite with no barrier, which may be too easy, the precursor alone first goes on depositing at 425 °C in rev-vdW-DF2. Only bare C atoms and chains become graphite, so any other fragments can jam the face, and delay that by over 100 K. Near or below the simulated amounts of Si*, DFT's layers rebuild the face or react, so their saturation is unsure, and a real face may go on reacting.", "rev-vdW-DF2": 0.0, "r²SCAN+rVV10": 0.0, "optB88-vdW": 0.0, "RPBE": 0.0}, {"member": "C54-TiSi₂(131)", "note": "The precursor's carbon has no sink in the model's main runs, so any that stays shuts the face, and limits the growth by assumption. A lack of deposition by the precursor alone, or a window's upper end, is therefore no sign that it's stable. In the other limit, if its carbon can also become graphite with no barrier, which may be too easy, the precursor alone first goes on depositing at 325 °C in rev-vdW-DF2. Only bare C atoms and chains become graphite, so any other fragments can jam the face, and delay that by over 100 K. Near or below the simulated amounts of Si*, DFT's layers rebuild the face or react, so their saturation is unsure, and a real face may go on reacting.", "rev-vdW-DF2": 0.0, "r²SCAN+rVV10": 0.0, "optB88-vdW": 0.0, "RPBE": 0.0}, {"member": "TiSi(210)", "note": "The precursor's carbon has no sink in the model's main runs, so any that stays shuts the face, and limits the growth by assumption. A lack of deposition by the precursor alone, or a window's upper end, is therefore no sign that it's stable. In the other limit, if its carbon can also become graphite with no barrier, which may be too easy, the precursor alone first goes on depositing at 425 °C in rev-vdW-DF2. Only bare C atoms and chains become graphite, so any other fragments can jam the face, and delay that by over 100 K.", "rev-vdW-DF2": 0.0, "r²SCAN+rVV10": 0.0, "optB88-vdW": 0.0, "RPBE": 0.0}, {"member": "Ti₅Si₃(0001)", "note": "Any metal from the precursor by itself grows at this compound face's rates, though it would soon cover the face, so such growth may be false. The precursor's carbon has no sink in the model's main runs, so any that stays shuts the face, and limits the growth by assumption. A lack of deposition by the precursor alone, or a window's upper end, is therefore no sign that it's stable. In the other limit, if its carbon can also become graphite with no barrier, which may be too easy, the precursor alone still stops up to 650 °C in rev-vdW-DF2. Other residues, or fragments that don't reach bare C, can still shut the face, so that is no sign of stability either. Growth counts as self-limited at 200 °C in RPBE, though it's unlimited at a lower temperature. Only thresholds tell the two apart, so it may still rise in step with the dose.", "rev-vdW-DF2": 0.0, "r²SCAN+rVV10": 0.0, "optB88-vdW": 0.0, "RPBE": 0.0}], "agreement": {"margin": 25.0, "all methods but RPBE": {"on_each_member's_sign": {"agree": 0, "disagree": 0, "too_close_to_tell": 5}, "on_each_pair's_order": {"agree": 0, "disagree": 0, "too_close_to_tell": 10}}, "all methods": {"on_each_member's_sign": {"agree": 0, "disagree": 0, "too_close_to_tell": 5}, "on_each_pair's_order": {"agree": 0, "disagree": 0, "too_close_to_tell": 10}}, "r²SCAN+rVV10 against rev-vdW-DF2": {"on_each_member's_sign": {"agree": 0, "disagree": 0, "too_close_to_tell": 5}, "on_each_pair's_order": {"agree": 0, "disagree": 0, "too_close_to_tell": 10}, "mean_difference": 0.0, "mean_absolute_difference_as_percent_of_the_mean_size": null, "mean_absolute_difference_in_changes_between_members_as_percent_of_their_mean_size": null}, "optB88-vdW against rev-vdW-DF2": {"on_each_member's_sign": {"agree": 0, "disagree": 0, "too_close_to_tell": 5}, "on_each_pair's_order": {"agree": 0, "disagree": 0, "too_close_to_tell": 10}, "mean_difference": 0.0, "mean_absolute_difference_as_percent_of_the_mean_size": null, "mean_absolute_difference_in_changes_between_members_as_percent_of_their_mean_size": null}, "RPBE against rev-vdW-DF2": {"on_each_member's_sign": {"agree": 0, "disagree": 0, "too_close_to_tell": 5}, "on_each_pair's_order": {"agree": 0, "disagree": 0, "too_close_to_tell": 10}, "mean_difference": 0.0, "mean_absolute_difference_as_percent_of_the_mean_size": null, "mean_absolute_difference_in_changes_between_members_as_percent_of_their_mean_size": null}}}]}